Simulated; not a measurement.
{"material": "P-4m2 InGaP₂(100) [zincblende (110)] on Fm-3m PbSe(100)", "family": "junctions of semiconductors and insulators", "design": {"substrate": "PbSe", "film": "InGaP2", "fit": 1}, "method": "One abrupt interface between two stoichiometric slabs in vacuum, at 0 K, with the film strained to the substrate. Indices are on the axes of each space group's standard setting. Each crystal was relaxed beforehand in r²SCAN+rVV10 in VASP. The learned potential PET-MAD ranked its faces and endings, and with D3 chose the arrangement, and but for magnetic metals and some other magnets set the film's thinning and inner displacements and each slab's far face, which DFT holds as they are. r²SCAN+rVV10 in our DFT code (PAW, 480 eV, dipole correction) relaxed up to 6 Å on each side of the interface, and the same atoms of each slab alone, for up to three pairs of endings. The values are those of the pair with the highest work of separation less the cost of its two cuts, which is the potential's less what the bare slabs gain in DFT. Band edges are those of the unstrained bulk crystals in HSE06, plus any spin–orbit shift, lined up by the atoms' potentials in each slab's middle, and followed to the interface along any field there. The spin–orbit shifts of PbSe are HSE06's own, on that build. They're how far the whole zone's edges move, against the mean potential, when the coupling is turned on. The spin–orbit shifts of InGaP₂ are from r²SCAN in VASP.", "check_against_measurements": {"summary": "The valence offsets were compared with published measurements on 103 pairs, whatever face was measured, and the conduction offsets on 40, many of them derived from measured gaps. They were 0.91 and 0.93 eV off (root mean square). Half of the valence offsets were within 0.38 eV, but 19 missed by over 1 eV, and the worst by 3.9 eV. Sorted afterwards, those with a face that is said to be made neutral by a partly filled plane, or with a warning of a field, did no better than predicting no change, and those with a gap of over 6 eV were about 1.2 eV off. The work and the dipole are unchecked. About a fifth of the library was added after this comparison: most of its magnets, ordered alloys and semimetals, every crystal of over 24 atoms, and those with Pr, Nd or a noble gas.", "properties": {"valence offset": {"bar": "missed, with a mean error in a change of 0.92 eV, against a bar of 0.35 and 1.76 for predicting no change", "least_change_taken_as_resolved": "0.95 eV"}, "conduction offset": {"bar": "missed, with a mean error in a change of 0.70 eV, against a bar of 0.35 and 1.42 for predicting no change", "least_change_taken_as_resolved": "0.95 eV"}}}, "known_limit": "Our DFT code often warns that a k-mesh, which is shifted off Γ, lacks the crystal's symmetry. For 107 bulk crystals with that warning, the HSE06 gaps were within 0.1 eV of VASP's. Its effect on the slabs is untested.", "warnings": ["Under this face, InGaP₂'s ordered cell has planes with unlike shares of In and Ga, where a random alloy's are alike. So its bare levels and the values belong to this ordering and ending, and needn't be the alloy's.", "InGaP₂ is a small ordered cell, which stands for a crystal whose mixed atoms are usually disordered. Its gap and band edges may differ from a random one's by a few tenths of an eV.", "Nothing tests how far the two crystals would react in time, or whether this interface could be grown. Other faces, endings or oxygen contents can give very different values."], "caution": "Some of these results are doubtful; see the notes after them.", "substrate": {"formula": "PbSe", "space_group": "Fm-3m", "lattice_lengths_A": [6.145, 6.145, 6.145], "face": "(100)", "cells_in_the_ending": 1, "outer_planes_before_relaxing": "PbSe, PbSe at 3.1 Å", "on_the_relaxed_bare_face": "each element's outermost atom lies at a depth of 0.0 Å for Se and 0.1 Å for Pb", "hse06_gap_eV": 0.15, "r2scan_rvv10_gap_without_spin_orbit_coupling_eV": 0.57, "spin_orbit_coupling_included": true, "bare_ionisation_energy_eV": 4.52, "bare_electron_affinity_eV": 4.37}, "film": {"formula": "InGaP2", "space_group": "P-4m2", "lattice_lengths_A": [3.985, 3.985, 5.709], "face": "(100)", "cells_in_the_ending": 1, "outer_planes_before_relaxing": "InP, GaP at 2.0 Å", "on_the_relaxed_bare_face": "each element's outermost atom lies at a depth of 0.0 Å for P, 0.6 Å for In and 2.1 Å for Ga", "note": "The lattice lengths are the unstrained crystal's, and the bare levels the strained film's.", "hse06_gap_eV": 1.78, "r2scan_rvv10_gap_without_spin_orbit_coupling_eV": 1.39, "spin_orbit_coupling_included": true, "bare_ionisation_energy_eV": 5.43, "bare_electron_affinity_eV": 3.65}, "fit": "5 cells of InGaP₂(100) on 6 of PbSe(100), with [02-1] along [01-3], in 113.3 Å² and 216 atoms; the film is strained by +2.1% and −2.5% in the plane and −0.3% along its normal", "values": {"valence_offset_eV": -0.37, "conduction_offset_eV": 1.26, "work_of_separation_J_per_m2": 0.49, "shortest_distance_across_A": 2.71, "interface_dipole_eV": 0.53, "alignment": "straddling (type I), with the lower conduction edge in PbSe and the higher valence edge in PbSe"}, "standard_errors": {}, "definitions": {"valence_offset_eV": "The film's valence edge less the substrate's.", "conduction_offset_eV": "The film's conduction edge less the substrate's.", "work_of_separation_J_per_m2": "The energy to part the interface into two relaxed slabs, with the film still strained.", "shortest_distance_across_A": "The shortest distance between an atom of the substrate and one of the film.", "interface_dipole_eV": "How far joining raises the film's levels against the substrate's, from where a common vacuum level puts them."}, "search": ["the learned potential PET-MAD, with D3's dispersion, relaxed 32 placings of 2 pairs of endings, and has a work of separation of 0.48 J/m² for this one", "PbSe ends, before relaxing and in one cell of its face, in PbSe, PbSe at 3.1 Å", "InGaP₂ ends, before relaxing and in one cell of its face, in InP, GaP at 2.0 Å", "InGaP₂'s indices are on its ordered cell's axes, and its (100) is the (110) face of its parent zincblende"], "other_endings": ["in the same DFT with InGaP₂ ending in GaP, InP at 2.0 Å, which ranks 0.12 J/m² behind: valence offset −0.76 eV, conduction offset +0.86 eV, dipole +0.46 eV and work of separation 0.37 J/m², with a bare ionisation energy of 5.74 eV for InGaP₂ and Ga–Se nearest across (its joined cell's furthest atom, of Se, moved 0.89 Å)"], "bonding": "shortest distance across 2.71 Å (In–Se, the film's atom first); contacts within 1.17 times their covalent radii and 0.7 Å of both atoms' shortest: In–Se 2.6 per nm² at 2.71–2.91 Å, P–Pb 1.8 per nm² at 2.85–2.87 Å", "structure": {"cell_A": [[4.345, 8.69, 0.0], [-8.69, 8.69, 0.0], [0.0, 0.0, 60.48]], "symbols": "Pb Se Pb Se Pb Se Pb Se Pb Se Pb Se Pb Se Pb Se Pb Se Pb Se Pb Se Pb Se Pb Se Pb Se Pb Se Pb Se Pb Se Pb Se Pb Se Pb Se Pb Se Pb Se Pb Se Pb Se Pb Se Pb Se Pb Se Pb Se Pb Se Pb Se Pb Se Pb Se Pb Se Pb Se Pb Se Pb Se Pb Se Pb Se Pb Se Pb Se Pb Se Pb Se Pb Se Pb Se Pb Se Pb Se Pb Se Pb Se Ga P In P Ga P In P Ga P In P Ga P In P Ga P In P Ga P In P Ga P In P Ga P In P Ga P In P Ga P In P Ga P In P Ga P In P Ga P In P Ga P In P Ga P In P Ga P In P Ga P In P Ga P In P Ga P In P Ga P In P Ga P In P Ga P In P Ga P In P Ga P In P Ga P In P Ga P In P Ga P In P Ga P In P Ga P In P Ga P In P", "substrate_atoms": 96, "positions_from_the_learned_potential_A": [[-2.18, 6.52, 7.03], [-0.0, 13.03, 7.01], [-0.0, 13.04, 9.91], [-2.18, 6.51, 9.91], [-2.17, 6.52, 13.11], [-4.35, 4.35, 13.11], [-4.35, 4.35, 16.19], [-2.17, 6.52, 16.19], [-2.17, 6.52, 19.26], [-4.35, 4.35, 19.26], [-4.35, 4.35, 22.33], [-2.17, 6.52, 22.33], [-2.28, 6.54, 25.44], [-4.34, 4.35, 25.32], [0.08, 12.8, 28.6], [-2.41, 6.78, 28.47], [-2.18, 10.86, 7.03], [-4.35, 8.68, 7.01], [-4.35, 8.69, 9.91], [-2.18, 10.86, 9.91], [-2.17, 10.86, 13.11], [-4.35, 8.69, 13.11], [-4.35, 8.69, 16.19], [-2.17, 10.86, 16.19], [-2.17, 10.86, 19.26], [-4.35, 8.69, 19.26], [-4.35, 8.69, 22.33], [-2.17, 10.86, 22.33], [-2.15, 10.81, 25.45], [-4.37, 8.7, 25.35], [-4.98, 9.12, 29.51], [-2.02, 10.81, 28.32], [-2.18, 15.21, 7.03], [-4.35, 13.03, 7.01], [-4.35, 13.04, 9.91], [-2.18, 15.2, 9.91], [-6.52, 6.52, 13.11], [-4.35, 13.04, 13.11], [-4.35, 13.04, 16.19], [-6.52, 6.52, 16.19], [-6.52, 6.52, 19.26], [-4.35, 13.04, 19.26], [-4.35, 13.04, 22.33], [-6.52, 6.52, 22.33], [-6.42, 6.55, 25.37], [-4.27, 13.01, 25.39], [-4.4, 12.96, 28.28], [-2.17, 15.17, 28.99], [-6.52, 10.86, 7.03], [-4.35, 17.37, 7.01], [4.34, 8.69, 9.91], [-6.52, 10.86, 9.91], [-6.52, 10.86, 13.11], [0.0, 0.0, 13.11], [0.0, 0.0, 16.19], [-6.52, 10.86, 16.19], [-6.52, 10.86, 19.26], [0.0, 0.0, 19.26], [0.0, 0.0, 22.33], [-6.52, 10.86, 22.33], [-6.53, 10.84, 25.43], [-4.35, 17.35, 25.47], [-4.48, 17.08, 28.56], [-6.6, 11.08, 28.31], [2.17, 6.52, 7.03], [-0.0, 4.34, 7.01], [-0.0, 4.34, 9.91], [2.17, 6.51, 9.91], [2.17, 6.52, 13.11], [0.0, 4.35, 13.11], [0.0, 4.35, 16.19], [2.17, 6.52, 16.19], [2.17, 6.52, 19.26], [0.0, 4.35, 19.26], [0.0, 4.35, 22.33], [2.17, 6.52, 22.33], [2.15, 6.44, 25.43], [-0.06, 4.35, 25.46], [-0.23, 4.7, 28.72], [2.24, 6.38, 28.28], [2.17, 10.86, 7.03], [-0.0, 8.68, 7.01], [-0.0, 8.69, 9.91], [2.17, 10.86, 9.91], [-2.17, 2.17, 13.11], [0.0, 8.69, 13.11], [0.0, 8.69, 16.19], [-2.17, 2.17, 16.19], [-2.17, 2.17, 19.26], [0.0, 8.69, 19.26], [0.0, 8.69, 22.33], [-2.17, 2.17, 22.33], [-2.08, 2.19, 25.38], [0.06, 8.64, 25.55], [-0.24, 8.66, 28.43], [-1.92, 2.24, 29.03], [-6.07, 8.31, 52.77], [-3.85, 8.22, 53.47], [-3.2, 6.91, 51.36], [-6.83, 9.83, 51.18], [-6.23, 8.61, 49.21], [-3.88, 8.27, 49.28], [-3.2, 6.89, 47.26], [-6.83, 9.81, 47.26], [-6.24, 8.63, 45.28], [-3.9, 8.29, 45.28], [-3.2, 6.89, 43.29], [-6.83, 9.81, 43.29], [-6.24, 8.63, 41.3], [-3.9, 8.29, 41.3], [-3.2, 6.89, 39.32], [-6.83, 9.81, 39.32], [-6.24, 8.63, 37.33], [-3.9, 8.29, 37.33], [-3.25, 6.94, 35.27], [-6.81, 9.8, 35.36], [-6.26, 8.62, 33.38], [-3.89, 8.29, 33.16], [-2.99, 6.64, 31.37], [-6.91, 9.78, 31.44], [0.01, 4.83, 52.77], [2.23, 4.74, 53.47], [-5.81, 12.13, 51.36], [-0.75, 6.35, 51.18], [-0.14, 5.14, 49.21], [2.2, 4.79, 49.28], [-5.81, 12.11, 47.26], [-0.74, 6.33, 47.26], [-0.16, 5.15, 45.28], [2.18, 4.81, 45.28], [-5.81, 12.11, 43.29], [-0.74, 6.33, 43.29], [-0.16, 5.15, 41.3], [2.18, 4.81, 41.3], [-5.81, 12.11, 39.32], [-0.74, 6.33, 39.32], [-0.16, 5.15, 37.33], [2.18, 4.81, 37.33], [-5.77, 12.09, 35.4], [-0.79, 6.36, 35.39], [-0.16, 5.17, 33.48], [2.17, 4.91, 33.48], [-5.75, 11.92, 31.88], [-0.58, 6.11, 31.38], [-2.6, 10.05, 52.77], [-0.38, 9.95, 53.47], [0.27, 8.65, 51.36], [-3.36, 11.57, 51.18], [-2.75, 10.35, 49.21], [-0.41, 10.0, 49.28], [0.28, 8.63, 47.26], [-3.35, 11.55, 47.26], [-2.77, 10.37, 45.28], [-0.42, 10.03, 45.28], [0.28, 8.63, 43.29], [-3.35, 11.55, 43.29], [-2.77, 10.37, 41.3], [-0.42, 10.03, 41.3], [0.28, 8.63, 39.32], [-3.35, 11.55, 39.32], [-2.77, 10.37, 37.33], [-0.42, 10.03, 37.33], [0.25, 8.66, 35.33], [-3.32, 11.51, 35.33], [-2.8, 10.41, 33.26], [-0.44, 10.02, 33.27], [0.49, 8.33, 31.65], [-3.41, 11.55, 31.26], [-5.2, 15.26, 52.77], [-2.99, 15.17, 53.47], [-2.33, 13.86, 51.36], [2.72, 8.09, 51.18], [3.33, 6.87, 49.21], [-3.01, 15.22, 49.28], [-2.33, 13.85, 47.26], [2.73, 8.07, 47.26], [3.32, 6.89, 45.28], [-3.03, 15.24, 45.28], [-2.33, 13.85, 43.29], [2.73, 8.07, 43.29], [3.32, 6.89, 41.3], [-3.03, 15.24, 41.3], [-2.33, 13.85, 39.32], [2.73, 8.07, 39.32], [3.32, 6.89, 37.33], [-3.03, 15.24, 37.33], [-2.33, 13.83, 35.35], [2.71, 8.09, 35.39], [3.37, 6.96, 33.42], [-3.02, 15.24, 33.36], [-2.34, 13.86, 31.38], [2.9, 7.97, 31.36], [0.88, 11.78, 52.77], [-1.25, 3.0, 53.47], [-0.6, 1.7, 51.36], [-4.23, 4.61, 51.18], [0.72, 12.09, 49.21], [-1.28, 3.05, 49.28], [-0.59, 1.68, 47.26], [-4.22, 4.59, 47.26], [0.71, 12.1, 45.28], [-1.29, 3.08, 45.28], [-0.59, 1.68, 43.29], [-4.22, 4.59, 43.29], [0.71, 12.1, 41.3], [-1.29, 3.08, 41.3], [-0.59, 1.68, 39.32], [-4.22, 4.59, 39.32], [0.71, 12.1, 37.33], [-1.29, 3.08, 37.33], [-0.58, 1.68, 35.35], [-4.22, 4.59, 35.35], [0.7, 12.1, 33.37], [-1.31, 3.11, 33.38], [-0.74, 1.66, 31.43], [-4.27, 4.51, 31.39]], "relaxed_positions_A": [[-2.18, 6.52, 7.03], [-0.0, 13.03, 7.01], [-0.0, 13.04, 9.91], [-2.18, 6.51, 9.91], [-2.17, 6.52, 13.11], [-4.35, 4.35, 13.11], [-4.35, 4.35, 16.19], [-2.17, 6.52, 16.19], [-2.17, 6.52, 19.26], [-4.35, 4.35, 19.26], [-4.35, 4.35, 22.33], [-2.17, 6.52, 22.33], [-2.29, 6.53, 25.41], [-4.33, 4.34, 25.35], [0.04, 12.83, 28.57], [-2.42, 6.76, 28.48], [-2.18, 10.86, 7.03], [-4.35, 8.68, 7.01], [-4.35, 8.69, 9.91], [-2.18, 10.86, 9.91], [-2.17, 10.86, 13.11], [-4.35, 8.69, 13.11], [-4.35, 8.69, 16.19], [-2.17, 10.86, 16.19], [-2.17, 10.86, 19.26], [-4.35, 8.69, 19.26], [-4.35, 8.69, 22.33], [-2.17, 10.86, 22.33], [-2.18, 10.81, 25.44], [-4.38, 8.71, 25.4], [-4.87, 9.19, 29.49], [-2.03, 10.81, 28.33], [-2.18, 15.21, 7.03], [-4.35, 13.03, 7.01], [-4.35, 13.04, 9.91], [-2.18, 15.2, 9.91], [-6.52, 6.52, 13.11], [-4.35, 13.04, 13.11], [-4.35, 13.04, 16.19], [-6.52, 6.52, 16.19], [-6.52, 6.52, 19.26], [-4.35, 13.04, 19.26], [-4.35, 13.04, 22.33], [-6.52, 6.52, 22.33], [-6.42, 6.54, 25.35], [-4.27, 13.01, 25.39], [-4.4, 12.99, 28.26], [-2.11, 15.14, 28.97], [-6.52, 10.86, 7.03], [-4.35, 17.37, 7.01], [4.34, 8.69, 9.91], [-6.52, 10.86, 9.91], [-6.52, 10.86, 13.11], [0.0, 0.0, 13.11], [0.0, 0.0, 16.19], [-6.52, 10.86, 16.19], [-6.52, 10.86, 19.26], [0.0, 0.0, 19.26], [0.0, 0.0, 22.33], [-6.52, 10.86, 22.33], [-6.53, 10.83, 25.42], [-4.34, 17.35, 25.5], [-4.43, 17.13, 28.53], [-6.58, 11.08, 28.33], [2.17, 6.52, 7.03], [-0.0, 4.34, 7.01], [-0.0, 4.34, 9.91], [2.17, 6.51, 9.91], [2.17, 6.52, 13.11], [0.0, 4.35, 13.11], [0.0, 4.35, 16.19], [2.17, 6.52, 16.19], [2.17, 6.52, 19.26], [0.0, 4.35, 19.26], [0.0, 4.35, 22.33], [2.17, 6.52, 22.33], [2.15, 6.45, 25.43], [-0.07, 4.36, 25.47], [-0.23, 4.7, 28.69], [2.24, 6.4, 28.3], [2.17, 10.86, 7.03], [-0.0, 8.68, 7.01], [-0.0, 8.69, 9.91], [2.17, 10.86, 9.91], [-2.17, 2.17, 13.11], [0.0, 8.69, 13.11], [0.0, 8.69, 16.19], [-2.17, 2.17, 16.19], [-2.17, 2.17, 19.26], [0.0, 8.69, 19.26], [0.0, 8.69, 22.33], [-2.17, 2.17, 22.33], [-2.09, 2.2, 25.35], [0.06, 8.64, 25.55], [-0.2, 8.67, 28.39], [-1.91, 2.2, 29.01], [-6.08, 8.31, 52.77], [-3.86, 8.21, 53.48], [-3.21, 6.91, 51.36], [-6.84, 9.83, 51.18], [-6.23, 8.61, 49.22], [-3.89, 8.27, 49.28], [-3.2, 6.89, 47.27], [-6.83, 9.81, 47.27], [-6.24, 8.63, 45.28], [-3.9, 8.29, 45.28], [-3.2, 6.89, 43.3], [-6.83, 9.81, 43.29], [-6.24, 8.63, 41.31], [-3.9, 8.29, 41.31], [-3.2, 6.89, 39.32], [-6.83, 9.81, 39.32], [-6.24, 8.63, 37.34], [-3.9, 8.29, 37.34], [-3.25, 6.94, 35.26], [-6.81, 9.79, 35.36], [-6.27, 8.62, 33.36], [-3.9, 8.28, 33.15], [-3.01, 6.63, 31.33], [-6.92, 9.75, 31.42], [0.01, 4.83, 52.77], [2.23, 4.74, 53.48], [-5.81, 12.13, 51.36], [-0.75, 6.35, 51.18], [-0.15, 5.14, 49.22], [2.2, 4.79, 49.28], [-5.81, 12.11, 47.27], [-0.75, 6.33, 47.27], [-0.16, 5.15, 45.28], [2.18, 4.81, 45.28], [-5.81, 12.11, 43.3], [-0.75, 6.33, 43.29], [-0.16, 5.15, 41.31], [2.18, 4.81, 41.31], [-5.81, 12.11, 39.32], [-0.75, 6.33, 39.32], [-0.16, 5.15, 37.34], [2.18, 4.81, 37.34], [-5.77, 12.09, 35.39], [-0.8, 6.36, 35.4], [-0.18, 5.17, 33.47], [2.16, 4.9, 33.47], [-5.8, 11.91, 31.84], [-0.58, 6.1, 31.38], [-2.6, 10.04, 52.77], [-0.38, 9.95, 53.48], [0.27, 8.65, 51.36], [-3.36, 11.57, 51.18], [-2.76, 10.35, 49.22], [-0.41, 10.0, 49.28], [0.27, 8.63, 47.27], [-3.36, 11.54, 47.27], [-2.77, 10.37, 45.28], [-0.43, 10.03, 45.28], [0.27, 8.63, 43.3], [-3.36, 11.54, 43.29], [-2.77, 10.37, 41.31], [-0.43, 10.03, 41.31], [0.27, 8.63, 39.32], [-3.36, 11.54, 39.32], [-2.77, 10.37, 37.34], [-0.43, 10.03, 37.34], [0.24, 8.66, 35.32], [-3.33, 11.5, 35.33], [-2.83, 10.4, 33.25], [-0.46, 10.02, 33.26], [0.5, 8.31, 31.69], [-3.44, 11.54, 31.26], [-5.21, 15.26, 52.77], [-2.99, 15.17, 53.48], [-2.34, 13.86, 51.36], [2.72, 8.09, 51.18], [3.33, 6.87, 49.22], [-3.02, 15.22, 49.28], [-2.33, 13.85, 47.27], [2.73, 8.07, 47.27], [3.31, 6.89, 45.28], [-3.03, 15.24, 45.28], [-2.33, 13.85, 43.3], [2.73, 8.07, 43.29], [3.31, 6.89, 41.31], [-3.03, 15.24, 41.31], [-2.33, 13.85, 39.32], [2.73, 8.07, 39.32], [3.31, 6.89, 37.34], [-3.03, 15.24, 37.34], [-2.33, 13.82, 35.34], [2.7, 8.09, 35.39], [3.35, 6.96, 33.42], [-3.03, 15.23, 33.36], [-2.34, 13.85, 31.35], [2.9, 7.95, 31.36], [0.88, 11.78, 52.77], [-1.25, 3.0, 53.48], [-0.6, 1.7, 51.36], [-4.23, 4.61, 51.18], [0.72, 12.09, 49.22], [-1.28, 3.05, 49.28], [-0.6, 1.68, 47.27], [-4.22, 4.59, 47.27], [0.71, 12.1, 45.28], [-1.3, 3.07, 45.28], [-0.6, 1.68, 43.3], [-4.22, 4.59, 43.29], [0.71, 12.1, 41.31], [-1.3, 3.07, 41.31], [-0.6, 1.68, 39.32], [-4.22, 4.59, 39.32], [0.71, 12.1, 37.34], [-1.3, 3.07, 37.34], [-0.58, 1.68, 35.34], [-4.22, 4.59, 35.36], [0.69, 12.11, 33.37], [-1.31, 3.1, 33.38], [-0.74, 1.65, 31.41], [-4.27, 4.49, 31.39]], "largest_force_eV_per_A": 0.074}, "notes_on_the_results": {"warnings": ["Spin–orbit coupling may close or invert PbSe's gap, so its edges may be out by a few tenths of an eV.", "The joined cell has rearranged, moving an atom of Pb in PbSe by 1.2 Å, and another search could end elsewhere.", "The comparison with measurements had no search of the whole zone, and took every spin–orbit shift from r²SCAN, so it doesn't test how the edges of PbSe are found here."]}, "run_times": ["structure search with the learned potential PET-MAD and D3 (216 atoms): 346 s on 16 vCPUs (AMD EPYC).", "r²SCAN+rVV10 potentials and edges of a bulk crystal in our DFT code, 2 runs (2 to 4 atoms): 4 to 5 s each on 16 vCPUs (AMD EPYC).", "HSE06 band edges of a bulk crystal in our DFT code, 2 runs (2 to 4 atoms): 6 to 8 s each on 16 vCPUs (AMD EPYC).", "r²SCAN+rVV10 relaxation of a slab in our DFT code, 5 runs (96 to 216 atoms): 88 to 1,167 s each on 16 vCPUs (AMD EPYC, Intel Xeon).", "r²SCAN+rVV10 single point of a slab in our DFT code, 5 runs (96 to 216 atoms): 31 to 511 s each on 16 vCPUs (AMD EPYC, Intel Xeon).", "HSE06 band edges of PbSe, at listed points and over the zone, in our DFT code (2 atoms): 9 s on 16 vCPUs (Intel Xeon).", "HSE06 band edges of PbSe over the zone, without and with spin–orbit coupling, each started from r²SCAN, in our DFT code (2 atoms): 41 s on 16 vCPUs (Intel Xeon).", "HSE06 band edges of InGaP₂, at listed points and over the zone, in our DFT code (4 atoms): 10 s on 16 vCPUs (Intel Xeon)."]}